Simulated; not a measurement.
{"formula": "Ca2NbN3", "space_group": "Cmce", "property": "orbital make-up of the electronic states", "method": {"name": "r²SCAN, with Löwdin's projections of the states", "program": "our DFT code", "known_error": "In our tests on 61 crystals, our DFT code and VASP agreed within 0.05 eV on a centre and 1 point on a share nine times in ten, but another choice of orbitals often changes a share by 10 to 60% of itself, and typically moves a centre by 0.1 eV, or by 0.3 for an early metal's d and 0.7 for a metal's p."}, "notes": ["Our DFT code projects the states on free atoms' orbitals, made orthogonal by Löwdin's method, and our own script averages over energy, so counts and shares are approximate.", "A shell's centre is the mean energy of the middle 80% of its filled states, over all its element's atoms, and its marks are the means around their 10% and 90% points. Its count includes its share of the bonds, so a formally empty shell has one too.", "What a shell has below the lowest energy that is counted, as in the 2s bands of N, O and F, is left out, so its count can be short.", "Energies are from the valence-band top, and states are counted down to −12 eV. A shell may have gaps between its marks, so its centre is a mean and needn't be a level. Weight in a distant band can pull a mark far out, and the centre too.", "The shares of the highest filled and the lowest empty state are means over any states that are degenerate with them. Those within 0.3 eV can differ, since a flatter band nearby can outweigh that state.", "The rest of the states lies in shells that aren't named, such as most elements' outer s, or in no orbital, as between the atoms. Most metals' empty p shells aren't projected on, so their neighbours' counts and shares take in part of that weight.", "The empty d shell of Ca is projected on for the shares, and not for the counts.", "The d shell of Ca is wide enough to take in part of the neighbours' states, so its weight in the filled states can be too high.", "The remaining notes are on the crystal's structure and ground state.", "The gap in r²SCAN is typically 20 to 30% too narrow, by our tests."], "caution": "The crystal's structure or ground state is in some doubt; see the notes after the results.", "values": {"filled_shells": {"Nb 4d": {"electrons_per_atom": 3.1, "centre_eV": -3.09, "lower_mark_eV": -4.0, "upper_mark_eV": -1.6}, "N 2p": {"electrons_per_atom": 4.4, "centre_eV": -1.97, "lower_mark_eV": -3.8, "upper_mark_eV": -0.7}}, "shares_within_0.3_eV_of_the_valence_band_top_percent": {"N 2p": 91, "Ca 3d": 5, "Nb 4d": 1, "the rest": 3}, "shares_within_0.3_eV_of_the_conduction_band_bottom_percent": {"Nb 4d": 49, "Ca 3d": 19, "N 2p": 16, "the rest": 15}, "shares_of_the_highest_filled_state_percent": {"N 2p": 95, "Ca 3d": 2, "Nb 4d": 1, "the rest": 2}, "shares_of_the_lowest_empty_state_percent": {"Nb 4d": 43, "Ca 3d": 21, "N 2p": 14, "the rest": 22}}, "structure": {"cell": {"a": 5.791, "b": 11.081, "c": 11.605}, "sites": [["Ca", "8f", 0, 0.0357, 0.1482], ["Ca", "8f", 0, 0.1272, 0.5797], ["Nb", "8f", 0, 0.2532, 0.3418], ["N", "8e", 0.25, 0.3243, 0.25], ["N", "8f", 0, 0.0804, 0.3628], ["N", "8f", 0, 0.1586, 0.9807]], "relaxed_in": "r²SCAN", "starting_structure": "a guess, made by putting other elements into a known structure and scaling its cell"}, "ground_state": {"method": "r²SCAN", "program": "our DFT code", "energy_above_hull_meV_per_atom": 108, "magnetic_order": "none"}, "notes_on_the_results": {"notes": ["The remaining notes are on the crystal's structure and ground state.", "The crystal's relaxation moved far from the starting structure.", "The crystal lies 108 meV per atom above another structure of this formula, one from our own calculations in space group Cc."]}, "run_times": {"this_property": ["Our DFT code, r²SCAN single point with density of states, 2 runs (24 atoms, 75 k-points, 605-point k-mesh for the density of states): 33 to 35 s each on 16 vCPUs (AMD EPYC).", "Of these, the runs added for the analysis of the shells (methods run: r²SCAN) used 9.3 vCPU-minutes.", "Of these, the runs added for the analysis of the band edges (methods run: r²SCAN) used 8.8 vCPU-minutes.", "A calculation may also rest on runs that weren't added for it."]}}